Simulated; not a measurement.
{"subject": "Diffusion of C along the coincidence interface of Mo(110) with N-terminated wurtzite AlN(000-1)", "series": ["Solutes and the host's own atoms diffusing along the coincidence interface of Mo(110) with N-terminated wurtzite AlN(000-1), in which the moving element changes", "Diffusion of C along interfaces of Mo (bcc), in which the liner or cap changes"], "method": "Plane-wave PAW r²SCAN, at a cutoff of 510 eV, with no spin–orbit coupling, zero-point energy, tunnelling or entropy. The periodic cell has 152 sites and one defect, 8.2 Å from its images. Its size is fixed, as are the atoms at its second interface, 13.3 Å away through the Mo and 10.5 Å on the other side. The perfect crystal's cell has 128 sites, and meshes that are about as dense. A learned potential proposed the defect's forms and the hops between them, some of several atoms at once, from 4.5 Å into the Mo, where heights are negative, to 1.0 Å beyond the interface. The guest wasn't tried on the sites of the AlN or inside that, where it may lie lower. An optimiser of ours then relaxed on r²SCAN's forces the forms that might be lowest, and the forms and saddles of the lowest routes, aiming at 0.03 eV/Å, on 5 k-points and with a Gaussian smearing of 0.25 eV. Those runs had no spin. For some lesser hop it found only a path that stays under the route's top, and no saddle. Hops in which atoms pass from site to site in a ring round the cell were left out. Each relaxed hop was traced from end to end, in steps that move no atom by more than about 1 Å, so a short one may have no points but its ends and its top. No frequencies were calculated. Each energy is a single point on 30 k-points, with a search for lower electronic states, extrapolated from a smearing of 0.15 eV. There the program solves a few k-points and interpolates to the rest, and the search's trials take a coarser mesh. The other methods are such single points on r²SCAN's deciding structures, on 30 k-points, scaled to their own volume of Mo: PBEsol (480 eV, lengths × 0.9932) and RPBE (480 eV, lengths × 1.008). Lengths, charges and moments are r²SCAN's. A route is a chain of hops that carries C on without end, at least partly along the named direction, and its migration barrier is its highest point over that defect's lowest form. Each activation energy counts from the lowest state in its own cell, so where the interface binds the mover it can have a higher one than the crystal and still carry more. An activation energy adds the cost of forming that defect from the lowest state of C in the same cell, with the host's atoms taken from or given to the perfect crystal. C was made to travel only as an interstitial.", "known_errors": "In random cases without a gap, a second search, twice as hard and on another potential, changed the easiest direction's value by 0.03 eV on average (2% of the mean value), and by over 0.1 eV in 4 of 32, and the other direction's by 0.02 eV on average (1% of the mean value), and by over 0.1 eV in 3 of 32. In tests, mostly of metals' grain boundaries, a new search in a cell of about twice the area changed the easiest direction's value by 0.15 eV on average (8% of the mean value), and by over 0.1 eV in 7 of 12, and the other direction's by 0.13 eV on average (6% of the mean value), and by over 0.1 eV in 3 of 11. One ordered boundary or interface at 0 K isn't a real one, which is more disordered and has many routes.", "lab_check": "This sort missed its lab check, of activation energies along wires' interfaces. Differences between liners or caps were off by 0.39 eV, or 128% of their measured size. Real liners and caps are often amorphous, and ours are crystals.", "clean_interface": {"method": "r²SCAN", "surface_cells_of_wire_and_partner": [6, 5], "angle_between_their_shortest_lattice_vectors_deg": 19.5, "wire_strain_percent": 0, "partner_principal_strains_percent": [1.4, -0.6], "wire_thickness_A": 13.3, "partner_thickness_A": 10.4, "wire_atoms_in_a_full_layer": 12, "wire_atoms_added_at_the_interface": 0, "wires_outer_layers": [{"atoms": 12, "spacing_from_the_partners_first_layer_A": 2.01}], "pairs_across_the_interface": {"Mo-Al": {"shortest_A": 2.73, "within_3.3_A": {"pairs_per_nm2": 21.4, "mean_A": 2.97}}, "Mo-N": {"shortest_A": 2.14, "within_2.7_A": {"pairs_per_nm2": 21.4, "mean_A": 2.39}}}, "work_of_separation_J_m2": 4.03, "work_of_parting_one_layer_within_the_wire_J_m2": 5.54, "found_by": "learned potentials' searches over translations and the number of the wire's atoms, with the lowest forms relaxed in r²SCAN. The orientation and termination were chosen, and the interface was kept sharp."}, "doubts": ["Some of these results are doubtful; see the notes after them."], "in_the_perfect_crystal": [{"defect": "C on a site", "searched": {"PET-MAD": {"starts": 5, "forms": 1}, "r²SCAN": {"forms": 1}}, "forms": [{"form": "A", "C": {"neighbours_A": {"Mo": [2.12, 2.12, 2.12, 2.12, 2.12]}, "next_atom_beyond_those_A": 3.42, "Voronoi_volume_A3": 13.0, "from_the_nearest_Mo_site_A": 1.31, "Bader_charge_e": -1.35}, "over_the_lowest_form_eV": {"r²SCAN": 0.0}}], "lowest_form_over_the_lowest_state_of_C_here_eV": {"r²SCAN": 1.39, "PBEsol": 1.29, "RPBE": 1.24}}, {"defect": "C as an interstitial", "searched": {"PET-MAD": {"starts": 18, "forms": 1, "paths": 9}, "r²SCAN": {"forms": 1, "paths": 1}}, "forms": [{"form": "A", "C": {"neighbours_A": {"Mo": [1.94, 1.94, 2.18, 2.18, 2.18, 2.18]}, "next_atom_beyond_those_A": 3.54, "Voronoi_volume_A3": 9.2, "Bader_charge_e": -1.55}, "over_the_lowest_form_eV": {"r²SCAN": 0.0}}], "lowest_form_over_the_lowest_state_of_C_here_eV": {"r²SCAN": 0.0, "PBEsol": 0.0, "RPBE": 0.0}, "main_hops": [{"hop": 1, "between_forms": ["A", "A"], "atoms_that_move_A": [["C", 1.58]], "C_at_the_top": {"neighbours_A": {"Mo": [1.98, 1.99, 1.99, 1.99]}, "next_atom_beyond_those_A": 2.82, "Voronoi_volume_A3": 10.2, "Bader_charge_e": -1.39}, "top_over_its_two_ends_eV": {"r²SCAN": [1.32, 1.32]}, "top_over_the_lowest_form_eV": {"r²SCAN": 1.32}}], "lowest_route_in_any_direction": {"hops_in_a_repeat": 2, "repeat_A": 3.15, "highest_hop": 1, "migration_barrier_eV": {"r²SCAN": 1.32, "PBEsol": 1.33, "RPBE": 1.24}}}], "at_the_interface": [{"defect": "C on a site", "searched": {"PET-MAD": {"starts": 28, "forms": 15}, "r²SCAN": {"forms": 5}}, "forms": [{"form": "A", "C": {"height_A": -1.8, "neighbours_A": {"Mo": [2.03, 2.12, 2.12, 2.13, 2.22]}, "next_atom_beyond_those_A": 3.03, "Voronoi_volume_A3": 12.6, "from_the_nearest_Mo_site_A": 1.13, "Bader_charge_e": -1.37}, "over_the_lowest_form_eV": {"r²SCAN": 0.0}}, {"form": "B", "C": {"height_A": -1.79, "neighbours_A": {"Mo": [2.03, 2.14, 2.14, 2.15, 2.18]}, "next_atom_beyond_those_A": 3.18, "Voronoi_volume_A3": 12.6, "from_the_nearest_Mo_site_A": 1.29, "Bader_charge_e": -1.36}, "over_the_lowest_form_eV": {"r²SCAN": 0.05}}, {"form": "C", "C": {"height_A": -1.64, "neighbours_A": {"Mo": [2.05, 2.11, 2.11, 2.19, 2.24, 2.36]}, "next_atom_beyond_those_A": 3.06, "Voronoi_volume_A3": 10.7, "from_the_nearest_Mo_site_A": 1.07, "Bader_charge_e": -1.42}, "host_atoms_well_off_their_sites": 1, "over_the_lowest_form_eV": {"r²SCAN": 0.09}}], "lowest_form_over_the_lowest_state_of_C_here_eV": {"r²SCAN": 0.0, "PBEsol": 0.0, "RPBE": 0.0}}, {"defect": "C as an interstitial", "searched": {"PET-MAD": {"starts": 198, "forms": 57, "paths": 670}, "r²SCAN": {"forms": 18, "paths": 16, "further_tops_looked_at": 47}}, "forms": [{"form": "A", "C": {"height_A": -1.87, "neighbours_A": {"Mo": [2.03, 2.07, 2.1, 2.15, 2.16, 2.21]}, "next_atom_beyond_those_A": 3.33, "Voronoi_volume_A3": 9.7, "Bader_charge_e": -1.54}, "atoms_between_sites": ["C", "Mo"], "host_atoms_well_off_their_sites": 1, "over_the_lowest_form_eV": {"r²SCAN": 0.0}}, {"form": "B", "C": {"height_A": -1.1, "neighbours_A": {"Mo": [1.98, 2.0, 2.09, 2.1, 2.1]}, "next_atom_beyond_those_A": 2.64, "Voronoi_volume_A3": 9.6, "Bader_charge_e": -1.43}, "over_the_lowest_form_eV": {"r²SCAN": 0.28}}, {"form": "C", "C": {"height_A": -1.82, "neighbours_A": {"Mo": [2.07, 2.1, 2.12, 2.14, 2.16, 2.16]}, "next_atom_beyond_those_A": 3.04, "Voronoi_volume_A3": 9.8, "Bader_charge_e": -1.54}, "atoms_between_sites": ["C", "Mo", "Mo"], "host_atoms_well_off_their_sites": 2, "over_the_lowest_form_eV": {"r²SCAN": 0.29}}, {"form": "D", "C": {"height_A": -1.97, "neighbours_A": {"Mo": [1.95, 2.01, 2.12, 2.14, 2.18, 2.19]}, "next_atom_beyond_those_A": 3.39, "Voronoi_volume_A3": 9.3, "Bader_charge_e": -1.53}, "over_the_lowest_form_eV": {"r²SCAN": 0.44}}, {"form": "E", "C": {"height_A": -1.09, "neighbours_A": {"Mo": [1.99, 2.0, 2.12, 2.14, 2.14]}, "next_atom_beyond_those_A": 2.54, "Voronoi_volume_A3": 9.8, "Bader_charge_e": -1.41}, "over_the_lowest_form_eV": {"r²SCAN": 0.95}}, {"form": "F", "C": {"height_A": -0.16, "neighbours_A": {"N": [1.52]}, "next_atom_beyond_those_A": 2.06, "Voronoi_volume_A3": 9.2, "Bader_charge_e": -0.82}, "over_the_lowest_form_eV": {"r²SCAN": 1.18}}, {"form": "G", "C": {"height_A": -0.03, "neighbours_A": {"N": [1.44]}, "next_atom_beyond_those_A": 2.03, "Voronoi_volume_A3": 9.6, "Bader_charge_e": -0.67}, "over_the_lowest_form_eV": {"r²SCAN": 1.59}}], "lowest_form_over_the_lowest_state_of_C_here_eV": {"r²SCAN": 0.08, "PBEsol": 0.13, "RPBE": 0.12}, "main_hops": [{"hop": 1, "between_forms": ["G", "F"], "atoms_that_move_A": [["C", 1.48]], "C_at_the_top": {"height_A": 0.07, "neighbours_A": {"N": [1.39]}, "next_atom_beyond_those_A": 1.98, "Voronoi_volume_A3": 10.2, "Bader_charge_e": -0.54}, "top_over_its_two_ends_eV": {"r²SCAN": [0.04, 0.44]}, "top_over_the_lowest_form_eV": {"r²SCAN": 1.63}}, {"hop": 2, "between_forms": ["B", "D"], "atoms_that_move_A": [["C", 2.22]], "C_at_the_top": {"height_A": -1.71, "neighbours_A": {"Mo": [1.96, 2.07, 2.1, 2.13, 2.31, 2.57]}, "next_atom_beyond_those_A": 2.88, "Voronoi_volume_A3": 10.4, "Bader_charge_e": -1.39}, "top_over_its_two_ends_eV": {"r²SCAN": [1.36, 1.2]}, "top_over_the_lowest_form_eV": {"r²SCAN": 1.64}}, {"hop": 3, "between_forms": ["B", "G"], "atoms_that_move_A": [["C", 1.38]], "C_at_the_top": {"height_A": -0.42, "neighbours_A": {"N": [1.82], "Mo": [2.03, 2.04, 2.08, 2.28], "Al": [2.29]}, "next_atom_beyond_those_A": 2.79, "Voronoi_volume_A3": 9.3, "Bader_charge_e": -1.07}, "top_over_its_two_ends_eV": {"r²SCAN": [1.38, 0.07]}, "top_over_the_lowest_form_eV": {"r²SCAN": 1.66}}, {"hop": 4, "between_forms": ["E", "C"], "atoms_that_move_A": [["C", 1.87], ["Mo", 1.38], ["Mo", 1.06], ["Mo", 0.93]], "C_at_the_top": {"height_A": -1.51, "neighbours_A": {"Mo": [1.96, 1.97, 1.98, 2.02]}, "next_atom_beyond_those_A": 2.68, "Voronoi_volume_A3": 10.2, "Bader_charge_e": -1.33}, "top_over_its_two_ends_eV": {"r²SCAN": [0.93, 1.59]}, "top_over_the_lowest_form_eV": {"r²SCAN": 1.88}}], "lowest_route_along_[-111]": {"hops_in_a_repeat": 10, "repeat_A": {"[-111]": 2.73, "[1-12]": 7.72}, "highest_hop": 4, "migration_barrier_eV": {"r²SCAN": 1.88, "PBEsol": 1.87, "RPBE": 1.82}}, "lowest_route_along_[1-12]": {"hops_in_a_repeat": 10, "repeat_A": {"[-111]": 2.73, "[1-12]": 7.72}, "highest_hop": 4, "migration_barrier_eV": {"r²SCAN": 1.88, "PBEsol": 1.87, "RPBE": 1.82}}}], "result": {"in the perfect crystal": {"carried_in_r²SCAN_by": "C as an interstitial", "activation_energy_eV": {"r²SCAN": 1.32, "PBEsol": 1.33, "RPBE": 1.24}}, "along [-111]": {"carried_in_r²SCAN_by": "C as an interstitial", "activation_energy_eV": {"r²SCAN": 1.96, "PBEsol": 1.99, "RPBE": 1.95}}, "along [1-12]": {"carried_in_r²SCAN_by": "C as an interstitial", "activation_energy_eV": {"r²SCAN": 1.96, "PBEsol": 1.99, "RPBE": 1.95}}, "segregation_energy_eV_negative_if_bound": {"r²SCAN": -1.33, "PBEsol": -1.15, "RPBE": -1.26}, "easiest_top_over_the_lowest_state_in_the_perfect_crystal_eV": {"r²SCAN": 0.63, "PBEsol": 0.84, "RPBE": 0.69}, "easiest_direction_less_the_perfect_crystal_eV": {"r²SCAN": 0.64, "PBEsol": 0.66, "RPBE": 0.7}, "agreement": "The methods agree on the sign. In r²SCAN, PBEsol and RPBE the activation energy is higher along the interface. They span 0.06 eV, or 9% of the largest.", "with_the_segregation_energy_counted": {"about": "That difference plus the segregation energy is the change in the activation energy of the flux of C, while it's dilute and in equilibrium with the perfect crystal. A strongly bound one soon fills its sites, and then gains less.", "easiest_direction_less_the_perfect_crystal_eV": {"r²SCAN": -0.69, "PBEsol": -0.5, "RPBE": -0.56}, "agreement": "The methods agree on the sign. In r²SCAN, PBEsol and RPBE that flux has a lower activation energy along the interface. They span 0.19 eV, or 28% of the largest."}, "log10_rates": {"about": "The common logarithm of (kT/h) exp(−E/kT), per second, with that activation energy as E. The prefactor is assumed, and entropies and correlation are left out, so it may be off by a few powers of ten.", "at_100_C": {"easiest direction": {"r²SCAN": -13.6, "PBEsol": -14.0, "RPBE": -13.4, "spread": 0.6}, "perfect crystal": {"r²SCAN": -4.9, "PBEsol": -5.1, "RPBE": -3.9, "spread": 1.2}}, "at_400_C": {"easiest direction": {"r²SCAN": -1.5, "PBEsol": -1.8, "RPBE": -1.5, "spread": 0.3}, "perfect crystal": {"r²SCAN": 3.3, "PBEsol": 3.2, "RPBE": 3.9, "spread": 0.7}}}}, "structures": {"of": "C as an interstitial, at the interface, relaxed in r²SCAN", "cell_A": [[-2.7286, 7.7175, 0.0], [-10.9142, 0.0, 0.0], [-1.0442, -0.6612, 23.7837]], "interface_at_z_A": 11.89, "symbols": "Mo Mo Mo Mo Mo Mo N N N N N Al Al Al Al Al Mo Mo Mo Mo Mo Mo N N N N N Al Al Al Al Al Mo Mo Mo Mo Mo Mo Mo Mo Mo Mo Mo Mo Mo Mo Mo Mo Mo Mo Mo Mo Mo Mo Mo Mo Mo Mo Mo Mo Mo Mo N N N N N Al Al Al Al Al N N N N N Al Al Al Al Al N N N N N Al Al Al Al Al Mo Mo Mo Mo Mo Mo Mo Mo Mo Mo Mo Mo Mo Mo Mo Mo Mo Mo Mo Mo Mo Mo Mo Mo Mo Mo Mo Mo Mo Mo N N N N N Al Al Al Al Al N N N N N Al Al Al Al Al N N N N N Al Al Al Al Al C", "lowest_form_A": [[-7.07, 6.2, 23.65], [-5.21, 1.09, 23.52], [-6.07, 3.68, 23.65], [-4.33, 6.13, 23.61], [-2.48, 1.01, 23.63], [-3.35, 3.6, 23.63], [-8.13, 5.99, 20.38], [-5.42, 1.34, 20.42], [-5.43, 4.42, 20.34], [-2.67, -0.19, 20.37], [-2.71, 2.91, 20.39], [-6.33, -0.21, 21.06], [-6.36, 2.88, 21.02], [-6.3, 5.96, 21.0], [-3.6, 1.35, 21.03], [-3.64, 4.48, 21.0], [-1.61, 6.2, 23.65], [0.25, 1.09, 23.52], [-0.61, 3.68, 23.65], [1.13, 6.13, 23.61], [2.97, 1.01, 23.63], [2.11, 3.6, 23.63], [-2.67, 5.99, 20.38], [0.04, 1.34, 20.42], [0.03, 4.42, 20.34], [2.79, -0.19, 20.37], [2.75, 2.91, 20.39], [-0.88, -0.21, 21.06], [-0.9, 2.88, 21.02], [-0.84, 5.96, 21.0], [1.86, 1.35, 21.03], [1.82, 4.48, 21.0], [-6.91, 5.54, 2.02], [-5.08, 0.42, 2.01], [-5.98, 2.96, 2.0], [-4.16, 5.56, 2.02], [-2.37, 0.41, 1.99], [-3.27, 2.97, 2.0], [-2.36, 4.24, 4.22], [-3.27, 6.83, 4.23], [-1.46, 1.68, 4.22], [-5.09, 4.25, 4.24], [-6.0, 6.82, 4.23], [-4.18, 1.67, 4.22], [-3.29, 2.95, 6.47], [-4.2, 5.52, 6.45], [-2.38, 0.38, 6.45], [-6.0, 2.94, 6.43], [-6.91, 5.52, 6.46], [-5.1, 0.37, 6.46], [-4.23, 1.67, 8.68], [-5.1, 4.24, 8.7], [-5.99, 6.85, 8.69], [-1.5, 1.67, 8.69], [-2.37, 4.22, 8.66], [-3.28, 6.78, 8.66], [-5.1, 0.47, 10.91], [-6.24, 3.02, 10.94], [-6.65, 5.67, 10.97], [-2.29, 0.47, 10.86], [-3.44, 2.93, 10.89], [-4.09, 5.4, 10.85], [-0.89, -0.13, 12.85], [-6.31, 2.95, 13.05], [-6.34, 6.02, 13.05], [-3.58, 1.38, 12.76], [-3.61, 4.44, 12.88], [-8.13, 6.08, 13.58], [-5.4, 1.42, 13.53], [-5.4, 4.47, 13.55], [-2.68, -0.16, 13.53], [-2.64, 2.92, 13.52], [-8.13, 6.05, 15.46], [-5.38, 1.38, 15.41], [-5.39, 4.47, 15.44], [-2.66, -0.14, 15.41], [-2.68, 2.92, 15.41], [-0.86, -0.16, 16.0], [-6.32, 2.92, 16.01], [-6.32, 6.02, 16.01], [-3.59, 1.38, 16.03], [-3.59, 4.47, 16.01], [-6.34, -0.16, 17.91], [-6.34, 2.9, 17.9], [-6.33, 6.01, 17.89], [-3.61, 1.37, 17.91], [-3.6, 4.46, 17.9], [-8.14, 6.01, 18.49], [-5.42, 1.36, 18.52], [-5.42, 4.45, 18.47], [-2.67, -0.18, 18.49], [-2.69, 2.92, 18.5], [-1.45, 5.54, 2.02], [0.37, 0.42, 2.0], [-0.52, 2.97, 2.0], [1.3, 5.56, 2.03], [3.09, 0.41, 1.99], [2.19, 2.96, 2.0], [3.1, 4.25, 4.23], [2.19, 6.82, 4.23], [4.01, 1.68, 4.23], [0.37, 4.24, 4.23], [-0.54, 6.82, 4.22], [1.29, 1.68, 4.22], [2.18, 2.94, 6.45], [1.28, 5.51, 6.46], [3.11, 0.37, 6.45], [-0.55, 2.95, 6.43], [-1.46, 5.51, 6.44], [0.33, 0.38, 6.4], [1.2, 1.62, 8.6], [0.39, 4.23, 8.71], [-0.64, 6.84, 8.55], [3.98, 1.61, 8.69], [3.16, 4.18, 8.63], [2.21, 6.73, 8.76], [0.18, 0.24, 10.82], [-0.69, 2.99, 10.95], [-1.19, 5.5, 10.89], [3.33, 0.25, 10.88], [1.99, 2.46, 10.81], [1.89, 4.86, 11.12], [4.58, -0.1, 12.88], [-0.84, 2.93, 13.05], [-0.9, 6.0, 12.98], [1.92, 1.38, 12.82], [1.86, 4.53, 13.16], [-2.7, 6.01, 13.48], [0.09, 1.38, 13.49], [0.04, 4.48, 13.58], [2.77, -0.17, 13.54], [2.8, 2.95, 13.54], [-2.7, 6.01, 15.38], [0.08, 1.37, 15.39], [0.04, 4.47, 15.47], [2.78, -0.16, 15.42], [2.78, 2.91, 15.44], [4.59, -0.15, 16.03], [-0.86, 2.9, 16.0], [-0.89, 6.01, 16.0], [1.86, 1.38, 16.03], [1.86, 4.48, 16.0], [-0.87, -0.17, 17.89], [-0.89, 2.89, 17.89], [-0.88, 6.01, 17.89], [1.84, 1.37, 17.91], [1.85, 4.46, 17.9], [-2.68, 6.0, 18.49], [0.04, 1.36, 18.51], [0.04, 4.45, 18.46], [2.78, -0.18, 18.49], [2.76, 2.92, 18.5], [0.62, 6.0, 10.02]], "top_of_the_easiest_route_A": [[-7.07, 6.2, 23.65], [-5.21, 1.09, 23.52], [-6.07, 3.68, 23.65], [-4.33, 6.13, 23.61], [-2.48, 1.01, 23.63], [-3.35, 3.6, 23.63], [-8.13, 5.99, 20.38], [-5.42, 1.34, 20.42], [-5.43, 4.42, 20.34], [-2.67, -0.19, 20.37], [-2.71, 2.91, 20.39], [-6.33, -0.21, 21.06], [-6.36, 2.88, 21.02], [-6.3, 5.96, 21.0], [-3.6, 1.35, 21.03], [-3.64, 4.48, 21.0], [-1.61, 6.2, 23.65], [0.25, 1.09, 23.52], [-0.61, 3.68, 23.65], [1.13, 6.13, 23.61], [2.97, 1.01, 23.63], [2.11, 3.6, 23.63], [-2.67, 5.99, 20.38], [0.04, 1.34, 20.42], [0.03, 4.42, 20.34], [2.79, -0.19, 20.37], [2.75, 2.91, 20.39], [-0.88, -0.21, 21.06], [-0.9, 2.88, 21.02], [-0.84, 5.96, 21.0], [1.86, 1.35, 21.03], [1.82, 4.48, 21.0], [-6.88, 5.57, 2.02], [-5.05, 0.44, 2.0], [-5.95, 2.99, 2.0], [-4.13, 5.58, 2.03], [-2.34, 0.43, 1.99], [-3.23, 2.99, 2.01], [-2.31, 4.29, 4.24], [-3.22, 6.86, 4.23], [-1.4, 1.71, 4.24], [-5.04, 4.28, 4.23], [-5.95, 6.86, 4.23], [-4.13, 1.72, 4.22], [-3.2, 3.02, 6.46], [-4.13, 5.58, 6.46], [-2.3, 0.43, 6.45], [-5.94, 3.0, 6.44], [-6.83, 5.55, 6.43], [-5.01, 0.45, 6.42], [-4.13, 1.74, 8.66], [-5.03, 4.31, 8.67], [-5.89, 6.89, 8.7], [-1.4, 1.71, 8.7], [-2.3, 4.3, 8.67], [-3.17, 6.86, 8.69], [-4.83, 0.64, 10.89], [-6.11, 3.05, 10.92], [-6.71, 5.61, 10.86], [-2.22, 0.49, 10.86], [-3.31, 3.1, 10.84], [-4.09, 5.54, 10.89], [-0.95, -0.17, 12.83], [-6.35, 2.93, 13.04], [-6.44, 5.97, 13.01], [-3.64, 1.35, 12.77], [-3.66, 4.43, 12.87], [-8.23, 6.01, 13.52], [-5.47, 1.38, 13.54], [-5.46, 4.46, 13.53], [-2.76, -0.21, 13.5], [-2.71, 2.9, 13.53], [-8.19, 5.99, 15.42], [-5.42, 1.36, 15.43], [-5.44, 4.46, 15.43], [-2.72, -0.17, 15.39], [-2.73, 2.9, 15.41], [-0.91, -0.19, 16.0], [-6.36, 2.9, 16.01], [-6.38, 6.0, 15.99], [-3.64, 1.36, 16.03], [-3.64, 4.45, 16.01], [-6.36, -0.18, 17.89], [-6.37, 2.89, 17.9], [-6.36, 6.0, 17.88], [-3.64, 1.36, 17.91], [-3.63, 4.44, 17.9], [-8.16, 6.0, 18.49], [-5.44, 1.35, 18.51], [-5.44, 4.44, 18.47], [-2.7, -0.19, 18.49], [-2.72, 2.9, 18.5], [-1.42, 5.57, 2.02], [0.4, 0.44, 2.01], [-0.49, 2.99, 2.0], [1.32, 5.58, 2.03], [3.12, 0.43, 1.99], [2.22, 2.98, 2.0], [3.14, 4.28, 4.23], [2.23, 6.86, 4.22], [4.05, 1.71, 4.23], [0.42, 4.28, 4.24], [-0.5, 6.86, 4.23], [1.33, 1.71, 4.22], [2.25, 2.99, 6.46], [1.32, 5.55, 6.42], [3.16, 0.42, 6.47], [-0.49, 3.0, 6.44], [-1.38, 5.58, 6.46], [0.43, 0.42, 6.47], [1.31, 1.71, 8.68], [0.43, 4.28, 8.66], [-0.45, 6.87, 8.73], [4.04, 1.71, 8.72], [3.16, 4.25, 8.66], [2.37, 6.77, 8.5], [0.39, 0.37, 10.91], [-0.64, 3.0, 10.9], [-1.27, 5.62, 10.89], [3.07, 0.59, 11.01], [2.09, 2.92, 10.9], [1.36, 5.34, 10.9], [4.47, -0.13, 13.03], [-0.91, 2.9, 13.03], [-0.96, 5.97, 13.04], [1.83, 1.35, 12.81], [1.78, 4.43, 12.9], [-2.75, 5.98, 13.5], [-0.01, 1.37, 13.51], [-0.02, 4.44, 13.55], [2.7, -0.22, 13.59], [2.76, 2.92, 13.56], [-2.75, 5.99, 15.4], [0.02, 1.34, 15.4], [0.01, 4.44, 15.44], [2.72, -0.18, 15.46], [2.73, 2.9, 15.43], [4.54, -0.18, 16.0], [-0.91, 2.89, 16.0], [-0.93, 5.98, 16.0], [1.81, 1.36, 16.04], [1.81, 4.45, 16.02], [-0.9, -0.18, 17.89], [-0.91, 2.88, 17.89], [-0.91, 5.99, 17.89], [1.81, 1.36, 17.92], [1.83, 4.45, 17.9], [-2.71, 5.99, 18.49], [0.01, 1.35, 18.51], [0.01, 4.43, 18.47], [2.75, -0.19, 18.49], [2.74, 2.91, 18.5], [1.88, 7.15, 10.38]]}, "notes_on_the_results": {"doubts": ["For C as an interstitial, at the interface: its lowest form also has Mo of the clean cell over 0.7 Å from any site, as when the guest pushes an atom aside or takes its place, or the other material flexes. The relaxed hops of its routes don't pass that form, so its barriers assume equilibrium between the forms, and leaving it may take more."]}, "run_times": ["search for forms and paths on the learned potential PET-MAD, 20 runs (128 to 153 atoms): 2 to 1,003 s each on 8 vCPUs (AMD EPYC, Intel Xeon).", "search for forms and paths on the learned potential PET-MAD, 2 runs (152 to 153 atoms): 3 to 5,715 s each on 16 vCPUs (AMD EPYC).", "force constants on the learned potential PET-MAD, from which DFT's optimiser starts, 12 runs (152 to 153 atoms): 47 to 205 s each on 8 vCPUs (AMD EPYC, Intel Xeon).", "r²SCAN relaxations of forms, paths and saddles in the DFT code, 17 runs (152 to 153 atoms): 21 to 269 s each on one H100.", "r²SCAN single point, with a search for lower electronic states, in the DFT code, 17 runs (128 to 153 atoms): 37 to 47 s each on one H100.", "PBEsol stresses of the perfect crystal, for its lattice, in the DFT code (1 atoms): 5 s on 16 vCPUs (AMD EPYC).", "PBEsol single point, with a search for lower electronic states, in the DFT code, 8 runs (128 to 153 atoms): 22 to 35 s each on one H100.", "RPBE stresses of the perfect crystal, for its lattice, in the DFT code (1 atoms): 4 s on 16 vCPUs (AMD EPYC).", "RPBE single point, with a search for lower electronic states, in the DFT code, 8 runs (128 to 153 atoms): 18 to 32 s each on one H100.", "r²SCAN single point, with a search for lower electronic states, in the DFT code (152 atoms): 37 s on one H200.", "PBEsol single point, with a search for lower electronic states, in the DFT code (152 atoms): 24 s on one H200.", "RPBE single point, with a search for lower electronic states, in the DFT code (152 atoms): 29 s on one H200.", "r²SCAN relaxations of forms, paths and saddles in the DFT code, 3 runs (128 to 129 atoms): 599 to 1,264 s each on 8 vCPUs (Intel Xeon).", "r²SCAN single point, with a search for lower electronic states, in the DFT code (128 atoms): 387 s on 16 vCPUs (AMD EPYC).", "PBEsol single point, with a search for lower electronic states, in the DFT code (128 atoms): 217 s on 16 vCPUs (AMD EPYC).", "RPBE single point, with a search for lower electronic states, in the DFT code (128 atoms): 160 s on 16 vCPUs (AMD EPYC)."]}